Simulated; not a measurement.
{"subject": "Diffusion of the Al interstitial along the coincidence interface of IrAl(110) with O-terminated α-quartz SiO2(0001)", "series": ["Interstitials diffusing along the coincidence interface of IrAl(110) with O-terminated α-quartz SiO2(0001), in which the moving element changes", "Diffusion of the Al interstitial along interfaces of IrAl (CsCl type), in which the liner or cap changes"], "method": "Plane-wave PAW r²SCAN, at a cutoff of 570 eV, with no spin–orbit coupling, zero-point energy, tunnelling or entropy. The periodic cell has 228 sites and one defect, 8.5 Å from its images. Its size is fixed, as are the atoms at its second interface, 12.9 Å away through the IrAl and 11.5 Å on the other side. The perfect crystal's cell has 128 sites, and meshes that are about as dense. The perfect crystal's lowest form was also relaxed in r²SCAN in a cell of 432 sites. That changes its lowest energy by -0.33 eV in r²SCAN, and the segregation energies count from there. PBEsol and RPBE take r²SCAN's change. The perfect crystal's barriers are still the smaller cell's. A learned potential proposed the defect's forms and the hops between them, some of several atoms at once, from 4.5 Å into the IrAl, where heights are negative, to 1.0 Å beyond the interface. An optimiser of ours then relaxed on r²SCAN's forces the forms that might be lowest, and the forms and saddles of the lowest routes, aiming at 0.03 eV/Å, on 3 k-points and with a Gaussian smearing of 0.25 eV. Those runs had no spin. Hops in which atoms pass from site to site in a ring round the cell, or that take an antisite about half its width from the rest of the defect, were left out. Each relaxed hop was traced from end to end, in steps that move no atom by more than about 1 Å, so a short one may have no points but its ends and its top. No frequencies were calculated. Each energy is a single point on 19 k-points, with a search for lower electronic states, extrapolated from a smearing of 0.15 eV. There the program solves a few k-points and interpolates to the rest, and the search's trials take a coarser mesh. The other methods are such single points on r²SCAN's deciding structures, on 19 k-points, scaled to their own volume of IrAl: PBEsol (510 eV, lengths × 0.9984) and RPBE (510 eV, lengths × 1.0128). Lengths, charges and moments are r²SCAN's. A route is a chain of hops that carries the defect on without end, at least partly along the named direction, and its migration barrier is its highest point over that defect's lowest form. Forms with Al on the other element's site, beside an extra atom of that, were sought too, and a barrier counts from one if it's lowest. Hops to them weren't sought systematically, though any that turned up count, and that atom wasn't followed away. The clean interface has the crystal's composition, and a strongly bound defect may mean that a real one doesn't. Each migration barrier counts from the lowest state in its own cell, so where the interface binds the mover it can have a higher one than the crystal and still carry more.", "known_errors": "In random cases without a gap, a second search, twice as hard and on another potential, changed the easiest direction's value by 0.03 eV on average (2% of the mean value), and by over 0.1 eV in 4 of 32, and the other direction's by 0.02 eV on average (1% of the mean value), and by over 0.1 eV in 3 of 32. In tests, mostly of metals' grain boundaries, a new search in a cell of about twice the area changed the easiest direction's value by 0.15 eV on average (8% of the mean value), and by over 0.1 eV in 7 of 12, and the other direction's by 0.13 eV on average (6% of the mean value), and by over 0.1 eV in 3 of 11. One ordered boundary or interface at 0 K isn't a real one, which is more disordered and has many routes. Perfect IrAl is barely stable against vacancies, and in r²SCAN slightly unstable. ", "lab_check": "This sort missed its lab check, of activation energies along wires' interfaces. Differences between liners or caps were off by 0.39 eV, or 128% of their measured size. Real liners and caps are often amorphous, and ours are crystals.", "clean_interface": {"method": "r²SCAN", "surface_cells_of_wire_and_partner": [10, 6], "angle_between_their_shortest_lattice_vectors_deg": 0.0, "wire_strain_percent": 0, "partner_principal_strains_percent": [1.4, -0.6], "wire_thickness_A": 12.9, "partner_thickness_A": 11.5, "wire_atoms_in_a_full_layer": 20, "wire_atoms_added_at_the_interface": 6, "wires_outer_layers": [{"atoms": 6, "spacing_from_the_partners_first_layer_A": 0.51}, {"atoms": 20, "spacing_from_the_partners_first_layer_A": 2.4}], "pairs_across_the_interface": {"Al-O": {"shortest_A": 1.7, "within_2.24_A": {"pairs_per_nm2": 14.2, "mean_A": 1.84}}, "Al-Si": {"shortest_A": 3.0}, "Ir-O": {"shortest_A": 3.05}, "Ir-Si": {"shortest_A": 4.02}}, "work_of_parting_one_layer_within_the_wire_J_m2": 3.75, "partner": "Every layer of it has distorted, by 0.19 to 1.0 Å.", "found_by": "learned potentials' searches over translations and the number of the wire's formula units, with the lowest forms relaxed in r²SCAN. The orientation and termination were chosen, and the interface was kept sharp.", "antisites": "The clean interface already has Ir on sites of the crystal's Al (1.3 to 1.4 Å from the plane). Sites here are named by their atoms in the clean cell. So a guest or vacancy in such an atom's place is really on the other sublattice, and its binding includes that antisite's removal, while the other element in its place restores the crystal's order."}, "in_the_perfect_crystal": [{"defect": "the Al interstitial", "searched": {"PET-MAD": {"starts": 88, "forms": 2, "paths": 355}, "r²SCAN": {"forms": 2, "paths": 2, "further_tops_looked_at": 5}}, "forms": [{"form": "A", "atoms_between_sites": ["Al", "Ir"], "Al_atom_farthest_off_a_site": {"neighbours_A": {"Ir": [2.13, 2.4, 2.4], "Al": [2.3, 2.3, 2.7, 2.7, 2.7, 2.7]}, "next_atom_beyond_those_A": 3.13, "Voronoi_volume_A3": 11.6, "from_the_nearest_Al_site_A": 1.88, "Bader_charge_e": 2.08}, "host_atoms_well_off_their_sites": 2, "over_the_lowest_form_eV": {"r²SCAN": 0.0}}, {"form": "B", "atoms_between_sites": ["Al", "Al"], "Al_atom_farthest_off_a_site": {"neighbours_A": {"Al": [2.19, 2.47, 2.47], "Ir": [2.22, 2.22, 2.7, 2.71, 2.72, 2.72]}, "next_atom_beyond_those_A": 3.04, "Voronoi_volume_A3": 11.7, "from_the_nearest_Al_site_A": 1.09}, "host_atoms_well_off_their_sites": 2, "over_the_lowest_form_eV": {"r²SCAN": 0.33}}], "main_hops": [{"hop": 1, "between_forms": ["A", "A"], "atoms_that_move_A": [["Ir", 1.16], ["Al", 0.97]], "Ir_at_the_top": {"neighbours_A": {"Al": [2.15, 2.15, 2.38, 2.38], "Ir": [2.44]}, "next_atom_beyond_those_A": 2.76, "Voronoi_volume_A3": 12.1}, "top_over_its_two_ends_eV": {"r²SCAN": [0.46, 0.46]}, "top_over_the_lowest_form_eV": {"r²SCAN": 0.46}}, {"hop": 2, "between_forms": ["B", "A"], "atoms_that_move_A": [["Al", 1.09], ["Ir", 0.84]], "Al_at_the_top": {"neighbours_A": {"Ir": [2.16, 2.29, 2.52, 2.68], "Al": [2.2, 2.41, 2.52]}, "next_atom_beyond_those_A": 2.9, "Voronoi_volume_A3": 11.7}, "top_over_its_two_ends_eV": {"r²SCAN": [0.25]}}], "lowest_route_in_any_direction": {"hops_in_a_repeat": 3, "repeat_A": 4.23, "highest_hop": 2}}], "at_the_interface": [{"defect": "the Al interstitial", "searched": {"PET-MAD": {"starts": 396, "forms": 85, "paths": 435}, "r²SCAN": {"forms": 18, "paths": 14, "further_tops_looked_at": 10}}, "forms": [{"form": "A", "atoms_between_sites": ["Al"], "Al_atom_farthest_off_a_site": {"height_A": 0.61, "neighbours_A": {"O": [1.84, 1.88]}, "next_atom_beyond_those_A": 2.37, "Voronoi_volume_A3": 14.6, "from_the_nearest_Al_site_A": 2.37, "Bader_charge_e": 2.28}, "host_atoms_well_off_their_sites": 1, "over_the_lowest_form_eV": {"r²SCAN": 0.0}}, {"form": "B", "atoms_between_sites": ["Al"], "Al_atom_farthest_off_a_site": {"height_A": 0.4, "neighbours_A": {"O": [1.87]}, "next_atom_beyond_those_A": 2.36, "Voronoi_volume_A3": 15.5, "from_the_nearest_Al_site_A": 2.8, "Bader_charge_e": 2.17}, "host_atoms_well_off_their_sites": 1, "over_the_lowest_form_eV": {"r²SCAN": 0.09}}, {"form": "C", "atoms_between_sites": ["Al", "Al", "O"], "Al_atom_farthest_off_a_site": {"height_A": 0.65, "neighbours_A": {"O": [1.74, 1.9]}, "next_atom_beyond_those_A": 2.42, "Voronoi_volume_A3": 14.8, "from_the_nearest_Al_site_A": 2.21, "Bader_charge_e": 2.34}, "host_atoms_well_off_their_sites": 2, "over_the_lowest_form_eV": {"r²SCAN": 0.55}}, {"form": "D", "antisites": ["Al on Ir", "Ir on Al"], "atoms_between_sites": ["Al", "Al", "O", "O"], "Al_atom_farthest_off_a_site": {"height_A": -1.53, "neighbours_A": {"Ir": [2.55, 2.55, 2.57, 2.57, 2.66, 2.67]}, "next_atom_beyond_those_A": 2.99, "Voronoi_volume_A3": 17.9, "from_the_nearest_Al_site_A": 2.85, "Bader_charge_e": 2.09}, "host_atoms_well_off_their_sites": 4, "over_the_lowest_form_eV": {"r²SCAN": 0.67}}, {"form": "E", "atoms_between_sites": ["Al", "Al"], "Al_atom_farthest_off_a_site": {"height_A": 0.62, "neighbours_A": {"O": [1.85, 1.86]}, "next_atom_beyond_those_A": 2.36, "Voronoi_volume_A3": 14.8, "from_the_nearest_Al_site_A": 2.32, "Bader_charge_e": 2.28}, "host_atoms_well_off_their_sites": 2, "over_the_lowest_form_eV": {"r²SCAN": 0.69}}, {"form": "F", "atoms_between_sites": ["Al", "Al", "Al"], "Al_atom_farthest_off_a_site": {"height_A": 0.6, "neighbours_A": {"O": [1.72, 1.83]}, "next_atom_beyond_those_A": 2.45, "Voronoi_volume_A3": 14.6, "from_the_nearest_Al_site_A": 2.18, "Bader_charge_e": 2.37}, "host_atoms_well_off_their_sites": 3, "over_the_lowest_form_eV": {"r²SCAN": 0.73}}, {"form": "G", "atoms_between_sites": ["Al", "Al", "Al"], "Al_atom_farthest_off_a_site": {"height_A": 0.59, "neighbours_A": {"O": [1.73, 1.83]}, "next_atom_beyond_those_A": 2.45, "Voronoi_volume_A3": 14.4, "from_the_nearest_Al_site_A": 2.19, "Bader_charge_e": 2.37}, "host_atoms_well_off_their_sites": 3, "over_the_lowest_form_eV": {"r²SCAN": 0.77}}, {"form": "H", "atoms_between_sites": ["Al", "Al"], "Al_atom_farthest_off_a_site": {"height_A": 0.6, "neighbours_A": {"O": [1.72, 1.82]}, "next_atom_beyond_those_A": 2.47, "Voronoi_volume_A3": 14.6, "from_the_nearest_Al_site_A": 2.17, "Bader_charge_e": 2.38, "moment_muB": 0.0}, "host_atoms_well_off_their_sites": 2, "over_the_lowest_form_eV": {"r²SCAN": 0.92}}, {"form": "I", "atoms_between_sites": ["Al"], "Al_atom_farthest_off_a_site": {"height_A": 0.47, "neighbours_A": {"O": [1.81, 1.9]}, "next_atom_beyond_those_A": 2.38, "Voronoi_volume_A3": 14.2, "from_the_nearest_Al_site_A": 2.21, "Bader_charge_e": 2.25, "moment_muB": 0.0}, "host_atoms_well_off_their_sites": 1, "over_the_lowest_form_eV": {"r²SCAN": 0.99}}, {"form": "J", "atoms_between_sites": ["Al", "Al", "Al"], "Al_atom_farthest_off_a_site": {"height_A": 0.41, "neighbours_A": {"O": [1.86, 1.91, 1.93]}, "next_atom_beyond_those_A": 2.58, "Voronoi_volume_A3": 11.4, "from_the_nearest_Al_site_A": 2.06, "Bader_charge_e": 2.39, "moment_muB": 0.0}, "host_atoms_well_off_their_sites": 1, "over_the_lowest_form_eV": {"r²SCAN": 1.23}}, {"form": "K", "atoms_between_sites": ["Al", "Al", "O"], "Al_atom_farthest_off_a_site": {"height_A": 0.51, "neighbours_A": {"O": [1.86, 1.86]}, "next_atom_beyond_those_A": 2.4, "Voronoi_volume_A3": 14.8, "from_the_nearest_Al_site_A": 1.73, "Bader_charge_e": 2.31}, "host_atoms_well_off_their_sites": 3, "over_the_lowest_form_eV": {"r²SCAN": 1.41}}, {"form": "L", "atoms_between_sites": ["Al", "Al"], "Al_atom_farthest_off_a_site": {"height_A": 0.5, "neighbours_A": {"O": [1.85, 1.89]}, "next_atom_beyond_those_A": 2.46, "Voronoi_volume_A3": 14.4, "from_the_nearest_Al_site_A": 1.87, "Bader_charge_e": 2.23}, "host_atoms_well_off_their_sites": 2, "over_the_lowest_form_eV": {"r²SCAN": 1.46}}, {"form": "M", "atoms_between_sites": ["Al", "Al"], "Al_atom_farthest_off_a_site": {"height_A": 0.31, "neighbours_A": {"O": [1.95, 1.97]}, "next_atom_beyond_those_A": 2.44, "Voronoi_volume_A3": 14.6, "from_the_nearest_Al_site_A": 1.97, "Bader_charge_e": 2.22, "moment_muB": 0.0}, "host_atoms_well_off_their_sites": 1, "over_the_lowest_form_eV": {"r²SCAN": 1.5}}, {"form": "N", "atoms_between_sites": ["Al"], "Al_atom_farthest_off_a_site": {"height_A": 0.45, "neighbours_A": {"O": [2.16], "Ir": [2.38, 2.48, 2.59]}, "next_atom_beyond_those_A": 2.9, "Voronoi_volume_A3": 15.8, "from_the_nearest_Al_site_A": 2.33, "Bader_charge_e": 2.03}, "host_atoms_well_off_their_sites": 1, "over_the_lowest_form_eV": {"r²SCAN": 1.61}}, {"form": "O", "atoms_between_sites": ["Al", "Al", "Al", "Al"], "Al_atom_farthest_off_a_site": {"height_A": 0.47, "neighbours_A": {"O": [1.73, 1.89, 1.97]}, "next_atom_beyond_those_A": 2.58, "Voronoi_volume_A3": 11.3, "from_the_nearest_Al_site_A": 2.03, "Bader_charge_e": 2.39, "moment_muB": 0.0}, "host_atoms_well_off_their_sites": 2, "over_the_lowest_form_eV": {"r²SCAN": 1.83}}, {"form": "P", "atoms_between_sites": ["Al", "Al", "O"], "Al_atom_farthest_off_a_site": {"height_A": 0.74, "neighbours_A": {"O": [1.91, 1.94, 2.34], "Ir": [2.43]}, "next_atom_beyond_those_A": 2.98, "Voronoi_volume_A3": 14.4, "from_the_nearest_Al_site_A": 1.62, "Bader_charge_e": 2.28, "moment_muB": 0.0}, "host_atoms_well_off_their_sites": 2, "over_the_lowest_form_eV": {"r²SCAN": 2.09}}], "main_hops": [{"hop": 1, "between_forms": ["H", "I"], "atoms_that_move_A": [["Al", 1.72]], "Al_at_the_top": {"height_A": 0.59, "neighbours_A": {"O": [1.69, 1.77]}, "next_atom_beyond_those_A": 2.33, "Voronoi_volume_A3": 15.4, "Bader_charge_e": 2.4}, "top_over_its_two_ends_eV": {"r²SCAN": [0.4, 0.33]}, "top_over_the_lowest_form_eV": {"r²SCAN": 1.32}}, {"hop": 2, "between_forms": ["N", "I"], "atoms_that_move_A": [["Al", 1.93]], "Al_at_the_top": {"height_A": 0.63, "neighbours_A": {"O": [2.04, 2.61], "Ir": [2.37, 2.49]}, "next_atom_beyond_those_A": 2.81, "Voronoi_volume_A3": 15.4, "Bader_charge_e": 2.09}, "top_over_its_two_ends_eV": {"r²SCAN": [0.25, 0.88]}, "top_over_the_lowest_form_eV": {"r²SCAN": 1.86}}, {"hop": 3, "between_forms": ["L", "N"], "atoms_that_move_A": [["Al", 1.51], ["Al", 0.82]], "Al_at_the_top": {"height_A": 0.31, "neighbours_A": {"Ir": [2.41, 2.48, 2.56], "O": [2.53, 2.62, 2.92, 3.02], "Al": [2.85, 2.86]}, "next_atom_beyond_those_A": 3.06, "Voronoi_volume_A3": 15.9, "Bader_charge_e": 1.96, "moment_muB": 0.0}, "top_over_its_two_ends_eV": {"r²SCAN": [0.43, 0.28]}, "top_over_the_lowest_form_eV": {"r²SCAN": 1.89}}, {"hop": 4, "between_forms": ["O", "K"], "atoms_that_move_A": [["Al", 1.73]], "Al_at_the_top": {"height_A": 0.49, "neighbours_A": {"O": [1.69, 1.81]}, "next_atom_beyond_those_A": 2.43, "Voronoi_volume_A3": 12.8, "Bader_charge_e": 2.36}, "top_over_its_two_ends_eV": {"r²SCAN": [0.22, 0.64]}, "top_over_the_lowest_form_eV": {"r²SCAN": 2.05}}, {"hop": 5, "between_forms": ["J", "O"], "atoms_that_move_A": [["Al", 1.61]], "Al_at_the_top": {"height_A": 0.44, "neighbours_A": {"O": [1.7]}, "next_atom_beyond_those_A": 2.4, "Voronoi_volume_A3": 16.3, "Bader_charge_e": 2.28, "moment_muB": 0.0}, "top_over_its_two_ends_eV": {"r²SCAN": [0.83, 0.24]}, "top_over_the_lowest_form_eV": {"r²SCAN": 2.06}}, {"hop": 6, "between_forms": ["I", "P"], "atoms_that_move_A": [["Al", 1.45], ["Al", 1.4]], "Al_at_the_top": {"height_A": 0.79, "neighbours_A": {"O": [1.86, 2.09]}, "next_atom_beyond_those_A": 2.41, "Voronoi_volume_A3": 14.7, "Bader_charge_e": 2.24, "moment_muB": 0.0}, "top_over_its_two_ends_eV": {"r²SCAN": [1.21, 0.11]}, "top_over_the_lowest_form_eV": {"r²SCAN": 2.2}}, {"hop": 7, "between_forms": ["P", "M"], "atoms_that_move_A": [["Al", 1.82], ["Al", 1.49]], "Al_at_the_top": {"height_A": 0.75, "neighbours_A": {"O": [1.85, 2.11]}, "next_atom_beyond_those_A": 2.39, "Voronoi_volume_A3": 14.6, "Bader_charge_e": 2.22, "moment_muB": 0.0}, "top_over_its_two_ends_eV": {"r²SCAN": [0.24, 0.83]}, "top_over_the_lowest_form_eV": {"r²SCAN": 2.32}}, {"hop": 8, "between_forms": ["M", "B"], "atoms_that_move_A": [["Al", 4.51]], "Al_at_the_top": {"height_A": 0.13, "neighbours_A": {"O": [1.82, 1.87]}, "next_atom_beyond_those_A": 2.43, "Voronoi_volume_A3": 14.0, "Bader_charge_e": 2.03}, "top_over_its_two_ends_eV": {"r²SCAN": [0.96, 2.36]}, "top_over_the_lowest_form_eV": {"r²SCAN": 2.45}}], "lowest_route_along_[001]": {"hops_in_a_repeat": 8, "repeat_A": {"[001]": 14.97, "[1-10]": 8.47}, "highest_hop": 8, "migration_barrier_eV": {"r²SCAN": 2.45, "PBEsol": 2.41, "RPBE": 2.19}}, "lowest_route_along_[1-10]": {"hops_in_a_repeat": 6, "repeat_A": {"[001]": 0.0, "[1-10]": 8.47}, "highest_hop": 5, "migration_barrier_eV": {"r²SCAN": 2.06, "PBEsol": 2.22, "RPBE": 1.9}}}], "result": {"along [001]": {"migration_barrier_eV": {"r²SCAN": 2.45, "PBEsol": 2.41, "RPBE": 2.19}}, "along [1-10]": {"migration_barrier_eV": {"r²SCAN": 2.06, "PBEsol": 2.22, "RPBE": 1.9}}, "segregation_energy_eV_negative_if_bound": {"r²SCAN": -10.54, "PBEsol": -10.18, "RPBE": -9.16}, "easiest_top_over_the_lowest_state_in_the_perfect_crystal_eV": {"r²SCAN": -8.47, "PBEsol": -7.96, "RPBE": -7.25}, "easiest_direction_less_the_perfect_crystal_eV": {"r²SCAN": 1.48, "PBEsol": 1.71, "RPBE": 1.4}, "with_the_segregation_energy_counted": {"about": "That difference plus the segregation energy is the change in the activation energy of the flux that this defect carries, while it's dilute and in equilibrium with the perfect crystal. A strongly bound one soon fills its sites, and then gains less. Another defect may carry more.", "easiest_direction_less_the_perfect_crystal_eV": {"r²SCAN": -9.06, "PBEsol": -8.47, "RPBE": -7.75}, "agreement": "The methods agree on the sign. In r²SCAN, PBEsol and RPBE that flux has a lower activation energy along the interface. They span 1.31 eV, or 14% of the largest."}, "log10_rates": {"about": "The common logarithm of (kT/h) exp(−E/kT), per second, with that migration barrier as E. The prefactor is assumed, and entropies and correlation are left out, so it may be off by a few powers of ten. It's for a defect that is already there.", "at_100_C": {"easiest direction": {"r²SCAN": -14.9, "PBEsol": -17.1, "RPBE": -12.8, "spread": 4.3}, "perfect crystal": {"r²SCAN": 5.1, "PBEsol": 6.0, "RPBE": 6.1, "spread": 1.0}}, "at_400_C": {"easiest direction": {"r²SCAN": -2.3, "PBEsol": -3.5, "RPBE": -1.1, "spread": 2.4}, "perfect crystal": {"r²SCAN": 8.8, "PBEsol": 9.3, "RPBE": 9.4, "spread": 0.6}}}}, "structures": {"of": "the Al interstitial, at the interface, relaxed in r²SCAN", "cell_A": [[0.0, 8.4671, 0.0], [-14.9678, 0.0, 0.0], [-0.5509, -0.9643, 24.3807]], "interface_at_z_A": 12.19, "symbols": "Ir Ir Ir Ir Ir Ir Ir Ir Ir Ir Si Si Si Si Si Si O O O O O O O O O O O O Al Al Al Al Al Al Al Al Al Al Ir Ir Ir Ir Ir Ir Ir Ir Ir Ir Ir Ir Ir Ir Ir Ir Ir Ir Ir Ir Ir Ir Ir Ir Ir Ir Ir Ir Ir Ir Ir Ir Ir Ir Ir Ir Ir Ir Ir Ir Ir Ir Ir Ir Ir Ir Ir Ir Ir Ir O O O O O O O O O O O O Si Si Si Si Si Si O O O O O O O O O O O O Si Si Si Si Si Si O O O O O O O O O O O O Si Si Si Si Si Si O O O O O O O O O O O O Si Si Si Si Si Si O O O O O O O O O O O O Ir Ir Ir Al Al Al Al Al Al Al Al Al Al Al Al Al Al Al Al Al Al Al Al Al Al Al Al Al Al Al Al Al Al Al Al Al Al Al Al Al Al Al Al Al Al Al Al Al Al Al Al Al Al Al Al Al Al", "lowest_form_A": [[3.05, -0.23, 0.2], [3.31, -4.6, 0.14], [6.31, -0.38, 0.15], [6.32, -4.42, 0.19], [9.28, -0.2, 0.21], [9.23, -4.55, 0.22], [12.12, -0.31, 0.22], [12.22, -4.42, 0.24], [0.27, -0.23, 0.21], [0.08, -4.5, 0.21], [0.24, -2.73, 21.72], [5.24, -2.66, 21.55], [10.26, -2.48, 21.78], [2.75, -6.89, 21.5], [7.68, -6.74, 21.75], [12.79, -6.76, 21.79], [1.25, -2.55, 22.99], [6.49, -2.48, 22.59], [11.62, -2.32, 22.66], [3.7, -6.8, 22.83], [9.06, -6.65, 22.62], [14.03, -6.82, 22.89], [3.99, -3.16, 22.41], [9.15, -2.93, 22.92], [13.97, -3.56, 22.31], [6.5, -6.99, 22.83], [11.67, -7.21, 22.92], [1.38, -7.52, 21.98], [4.18, -7.83, 24.22], [4.09, -3.41, 24.14], [7.1, -7.71, 24.37], [7.38, -3.42, 23.81], [10.08, -7.59, 23.8], [10.66, -2.52, 0.08], [13.04, -7.75, 24.34], [12.87, -3.31, 23.64], [0.79, -7.56, 23.6], [1.73, -2.67, 0.03], [3.23, -6.78, 2.18], [3.21, -2.55, 2.15], [6.19, -6.79, 2.15], [6.19, -2.54, 2.18], [9.19, -6.77, 2.21], [9.19, -2.54, 2.19], [12.19, -6.78, 2.19], [12.2, -2.52, 2.23], [0.2, -6.74, 2.2], [0.23, -2.55, 2.18], [3.21, -4.65, 4.27], [3.21, -0.43, 4.28], [6.2, -4.67, 4.28], [6.19, -0.41, 4.28], [9.19, -4.65, 4.3], [9.19, -0.42, 4.3], [12.19, -4.64, 4.3], [12.2, -0.41, 4.31], [0.23, -4.65, 4.3], [0.21, -0.4, 4.3], [3.21, -2.54, 6.35], [3.21, -6.76, 6.36], [6.21, -2.54, 6.35], [6.19, -6.76, 6.36], [9.19, -2.52, 6.37], [9.2, -6.77, 6.37], [12.19, -2.52, 6.37], [12.19, -6.75, 6.36], [0.22, -2.52, 6.37], [0.22, -6.76, 6.38], [3.22, -0.4, 8.47], [3.23, -4.65, 8.45], [6.19, -0.4, 8.43], [6.21, -4.63, 8.44], [9.18, -0.4, 8.47], [9.23, -4.64, 8.46], [12.19, -0.36, 8.48], [12.17, -4.64, 8.43], [0.25, -0.37, 8.52], [0.2, -4.64, 8.47], [3.22, -6.68, 10.63], [3.21, -2.6, 10.43], [6.18, -6.75, 10.5], [6.21, -2.48, 10.53], [9.23, -6.74, 10.5], [9.2, -2.54, 10.56], [12.19, -6.92, 10.73], [12.14, -2.21, 10.55], [0.2, -6.66, 10.56], [0.23, -2.54, 10.49], [1.73, -4.12, 13.0], [7.45, -4.28, 13.01], [12.71, -4.71, 13.85], [4.66, -8.52, 13.04], [10.13, -8.44, 13.11], [14.32, -8.52, 13.2], [2.96, -1.88, 14.06], [8.14, -1.6, 13.89], [12.75, -1.98, 13.98], [5.48, -5.86, 13.94], [10.46, -6.01, 14.22], [0.26, -6.12, 13.82], [3.9, -0.64, 14.39], [9.16, -8.95, 14.36], [13.62, -0.76, 14.52], [6.56, -4.75, 14.33], [11.45, -4.98, 14.91], [1.21, -4.85, 14.37], [0.34, -3.79, 15.19], [5.82, -3.42, 14.88], [10.69, -3.6, 15.22], [2.96, -7.88, 14.95], [8.31, -7.7, 14.92], [12.81, -8.02, 15.27], [5.02, -1.0, 15.5], [10.1, -1.05, 15.56], [-0.17, -1.24, 15.54], [7.59, -5.25, 15.47], [12.2, -5.57, 16.2], [2.37, -5.43, 15.33], [0.36, -2.58, 16.27], [5.54, -2.4, 16.11], [10.51, -2.41, 16.3], [2.9, -6.76, 16.12], [8.06, -6.65, 16.11], [12.77, -7.04, 16.57], [1.84, -2.32, 16.83], [6.9, -2.15, 16.94], [11.92, -2.18, 17.05], [4.34, -6.52, 16.79], [9.42, -6.44, 16.97], [14.26, -6.81, 17.12], [4.39, -3.01, 17.08], [9.4, -2.84, 17.4], [14.36, -3.01, 17.49], [6.9, -7.2, 17.09], [11.75, -7.58, 17.69], [1.85, -7.22, 17.27], [3.01, -2.76, 17.87], [7.93, -2.73, 18.04], [12.93, -2.7, 18.18], [5.48, -7.03, 17.84], [10.31, -7.02, 18.18], [0.51, -7.04, 18.14], [2.59, -4.16, 18.56], [7.47, -4.19, 18.55], [12.38, -4.04, 18.89], [5.1, -8.46, 18.48], [9.56, -8.28, 18.83], [0.18, -8.36, 19.01], [3.15, -1.62, 19.0], [7.94, -1.77, 19.34], [13.09, -1.54, 19.28], [5.61, -5.95, 19.03], [10.51, -5.86, 19.29], [0.63, -5.78, 19.14], [4.15, -9.01, 19.67], [8.75, -9.01, 20.0], [14.05, -8.97, 20.03], [6.52, -4.81, 19.71], [11.41, -4.72, 19.98], [1.67, -4.7, 19.78], [0.86, -3.48, 20.43], [5.58, -3.68, 20.34], [10.44, -3.62, 20.66], [3.35, -7.77, 20.29], [7.75, -7.99, 20.73], [13.08, -7.82, 20.63], [5.0, -1.22, 20.85], [9.82, -1.09, 21.09], [-0.18, -1.25, 21.24], [7.46, -5.4, 20.89], [12.34, -5.39, 21.12], [2.58, -5.4, 20.9], [13.54, -4.49, 10.81], [1.74, -8.89, 11.04], [10.88, -4.56, 10.97], [4.73, -4.66, 2.13], [4.7, -0.44, 2.08], [7.71, -4.65, 2.17], [7.71, -0.44, 2.17], [10.7, -4.67, 2.19], [10.69, -0.41, 2.22], [13.67, -4.64, 2.22], [13.7, -0.43, 2.15], [1.73, -4.69, 2.09], [1.7, -0.41, 2.21], [4.72, -2.53, 4.23], [4.69, -6.77, 4.24], [7.68, -2.53, 4.25], [7.7, -6.77, 4.25], [10.69, -2.52, 4.26], [10.7, -6.76, 4.27], [13.7, -2.52, 4.27], [13.69, -6.76, 4.25], [1.71, -2.53, 4.23], [1.72, -6.76, 4.25], [4.69, -0.41, 6.39], [4.7, -4.65, 6.4], [7.69, -0.41, 6.41], [7.72, -4.64, 6.41], [10.71, -0.4, 6.42], [10.68, -4.64, 6.4], [13.69, -0.39, 6.46], [13.7, -4.64, 6.42], [1.71, -0.4, 6.43], [1.71, -4.65, 6.41], [4.67, -6.76, 8.53], [4.73, -2.51, 8.45], [7.71, -6.74, 8.47], [7.72, -2.53, 8.53], [10.73, -6.75, 8.54], [10.69, -2.5, 8.49], [13.66, -6.75, 8.55], [13.68, -2.49, 8.51], [1.73, -6.74, 8.54], [1.69, -2.53, 8.47], [4.74, -4.59, 10.64], [4.53, -0.54, 11.14], [10.44, -6.63, 12.62], [7.66, -8.81, 10.61], [7.74, -4.79, 11.14], [10.44, -0.48, 11.32], [13.63, -5.87, 12.71], [13.94, -8.86, 11.25], [1.69, -4.65, 11.1], [2.18, -2.35, 12.6], [4.99, -6.79, 12.59], [7.71, -2.54, 12.54], [12.56, -3.22, 12.76], [15.84, -7.57, 12.8]], "top_of_the_easiest_route_A": [[3.05, -0.23, 0.2], [3.31, -4.6, 0.14], [6.31, -0.38, 0.15], [6.32, -4.42, 0.19], [9.28, -0.2, 0.21], [9.23, -4.55, 0.22], [12.12, -0.31, 0.22], [12.22, -4.42, 0.24], [0.27, -0.23, 0.21], [0.08, -4.5, 0.21], [0.24, -2.73, 21.72], [5.24, -2.66, 21.55], [10.26, -2.48, 21.78], [2.75, -6.89, 21.5], [7.68, -6.74, 21.75], [12.79, -6.76, 21.79], [1.25, -2.55, 22.99], [6.49, -2.48, 22.59], [11.62, -2.32, 22.66], [3.7, -6.8, 22.83], [9.06, -6.65, 22.62], [14.03, -6.82, 22.89], [3.99, -3.16, 22.41], [9.15, -2.93, 22.92], [13.97, -3.56, 22.31], [6.5, -6.99, 22.83], [11.67, -7.21, 22.92], [1.38, -7.52, 21.98], [4.18, -7.83, 24.22], [4.09, -3.41, 24.14], [7.1, -7.71, 24.37], [7.38, -3.42, 23.81], [10.08, -7.59, 23.8], [10.66, -2.52, 0.08], [13.04, -7.75, 24.34], [12.87, -3.31, 23.64], [0.79, -7.56, 23.6], [1.73, -2.67, 0.03], [3.22, -6.79, 2.17], [3.21, -2.56, 2.14], [6.19, -6.8, 2.14], [6.19, -2.54, 2.17], [9.19, -6.77, 2.21], [9.19, -2.54, 2.19], [12.18, -6.78, 2.18], [12.2, -2.52, 2.23], [0.2, -6.74, 2.19], [0.22, -2.55, 2.18], [3.2, -4.65, 4.26], [3.21, -0.44, 4.26], [6.2, -4.67, 4.26], [6.18, -0.42, 4.26], [9.19, -4.65, 4.3], [9.19, -0.42, 4.29], [12.19, -4.65, 4.31], [12.2, -0.42, 4.3], [0.22, -4.66, 4.29], [0.21, -0.41, 4.28], [3.21, -2.54, 6.33], [3.2, -6.78, 6.34], [6.2, -2.55, 6.33], [6.18, -6.77, 6.34], [9.19, -2.52, 6.36], [9.19, -6.78, 6.36], [12.2, -2.53, 6.37], [12.19, -6.77, 6.37], [0.21, -2.53, 6.36], [0.22, -6.78, 6.37], [3.18, -0.42, 8.46], [3.23, -4.65, 8.42], [6.19, -0.42, 8.41], [6.19, -4.65, 8.42], [9.16, -0.4, 8.42], [9.21, -4.65, 8.44], [12.19, -0.4, 8.47], [12.2, -4.63, 8.43], [0.26, -0.42, 8.44], [0.2, -4.64, 8.47], [3.22, -6.72, 10.58], [3.21, -2.62, 10.43], [6.12, -6.79, 10.46], [6.22, -2.5, 10.54], [9.15, -6.71, 10.49], [9.2, -2.56, 10.51], [12.16, -6.92, 10.65], [12.13, -2.21, 10.69], [0.25, -6.68, 10.53], [0.27, -2.63, 10.53], [1.83, -4.17, 13.02], [7.66, -4.38, 13.12], [12.67, -4.78, 13.92], [4.6, -8.5, 13.02], [10.43, -8.66, 13.38], [13.39, -7.96, 13.46], [2.85, -1.79, 14.03], [8.2, -1.61, 13.81], [12.77, -1.8, 13.9], [5.54, -5.88, 13.91], [10.29, -5.91, 14.23], [0.2, -6.02, 13.97], [3.86, -0.61, 14.4], [9.23, -9.02, 14.41], [13.55, -0.59, 14.72], [6.63, -4.8, 14.36], [11.4, -5.02, 14.94], [1.21, -4.87, 14.4], [0.42, -3.65, 15.12], [5.87, -3.46, 14.88], [10.75, -3.58, 15.29], [3.05, -7.84, 15.04], [8.35, -7.73, 14.88], [12.7, -8.33, 15.86], [5.02, -1.06, 15.42], [9.91, -1.12, 15.77], [-0.05, -1.13, 15.36], [7.58, -5.32, 15.56], [12.08, -5.71, 16.21], [2.38, -5.37, 15.41], [0.41, -2.47, 16.2], [5.54, -2.44, 16.09], [10.44, -2.48, 16.43], [2.91, -6.7, 16.17], [8.07, -6.74, 16.13], [12.73, -7.04, 16.82], [1.85, -2.22, 16.86], [6.88, -2.18, 16.94], [11.81, -2.18, 17.19], [4.35, -6.46, 16.86], [9.43, -6.52, 17.0], [14.24, -6.68, 17.2], [4.38, -3.01, 17.06], [9.36, -3.01, 17.49], [14.31, -2.87, 17.36], [6.9, -7.29, 17.1], [11.78, -7.43, 18.06], [1.85, -7.19, 17.31], [3.0, -2.76, 17.87], [7.87, -2.78, 18.07], [12.94, -2.71, 18.19], [5.49, -7.06, 17.85], [10.25, -6.98, 18.31], [0.51, -7.02, 18.18], [2.55, -4.16, 18.53], [7.37, -4.23, 18.55], [12.43, -4.1, 18.86], [5.06, -8.5, 18.45], [9.52, -8.27, 18.89], [0.14, -8.38, 18.98], [3.15, -1.67, 19.04], [7.91, -1.8, 19.36], [13.12, -1.61, 19.35], [5.64, -6.05, 19.11], [10.35, -5.75, 19.35], [0.64, -5.8, 19.23], [4.14, -9.03, 19.68], [8.7, -9.04, 20.03], [14.06, -8.98, 20.05], [6.48, -4.84, 19.74], [11.41, -4.71, 19.96], [1.69, -4.7, 19.79], [0.87, -3.48, 20.44], [5.53, -3.72, 20.36], [10.49, -3.56, 20.62], [3.34, -7.79, 20.3], [7.7, -8.01, 20.74], [13.08, -7.85, 20.66], [5.02, -1.22, 20.85], [9.78, -1.09, 21.13], [-0.15, -1.24, 21.26], [7.46, -5.38, 20.92], [12.32, -5.41, 21.1], [2.62, -5.39, 20.9], [13.58, -4.63, 10.93], [1.71, -8.87, 10.88], [10.9, -4.54, 10.96], [4.73, -4.67, 2.13], [4.7, -0.44, 2.06], [7.71, -4.66, 2.17], [7.71, -0.45, 2.16], [10.7, -4.68, 2.19], [10.69, -0.42, 2.22], [13.67, -4.64, 2.22], [13.7, -0.44, 2.14], [1.73, -4.7, 2.08], [1.69, -0.42, 2.2], [4.71, -2.54, 4.22], [4.68, -6.77, 4.22], [7.68, -2.53, 4.24], [7.7, -6.77, 4.24], [10.69, -2.53, 4.26], [10.7, -6.77, 4.26], [13.7, -2.53, 4.26], [13.68, -6.76, 4.24], [1.7, -2.54, 4.22], [1.72, -6.76, 4.23], [4.69, -0.42, 6.38], [4.69, -4.66, 6.37], [7.66, -0.42, 6.36], [7.71, -4.65, 6.4], [10.7, -0.41, 6.4], [10.69, -4.65, 6.4], [13.69, -0.41, 6.42], [13.7, -4.65, 6.41], [1.73, -0.42, 6.37], [1.7, -4.66, 6.4], [4.65, -6.78, 8.49], [4.72, -2.52, 8.45], [7.68, -6.75, 8.45], [7.69, -2.54, 8.51], [10.72, -6.74, 8.53], [10.71, -2.53, 8.49], [13.68, -6.74, 8.55], [13.67, -2.53, 8.57], [1.72, -6.73, 8.51], [1.7, -2.56, 8.48], [4.72, -4.6, 10.64], [4.51, -0.56, 11.16], [9.72, -5.82, 12.63], [7.62, -8.82, 10.66], [7.61, -4.71, 10.74], [13.77, -6.15, 12.94], [14.0, -8.87, 10.65], [1.76, -4.72, 11.22], [2.12, -2.38, 12.59], [4.96, -6.79, 12.58], [7.75, -2.66, 12.55], [12.7, -3.34, 12.83], [10.4, -0.36, 10.6], [11.99, -0.49, 12.66]]}, "run_times": ["search for forms and paths on the learned potential PET-MAD (229 atoms): 13,437 s on 16 vCPUs (Intel Xeon).", "r²SCAN relaxations of forms, paths and saddles in the DFT code, 32 runs (229 atoms): 352 to 1,676 s each on 16 vCPUs (AMD EPYC, Intel Xeon).", "search for forms and paths on the learned potential PET-MAD, 10 runs (129 to 229 atoms): 9 to 3,322 s each on 8 vCPUs (AMD EPYC, Intel Xeon).", "r²SCAN single point, with a search for lower electronic states, in the DFT code, 28 runs (129 to 433 atoms): 39 to 125 s each on one H100.", "PBEsol stresses of the perfect crystal, for its lattice, in the DFT code (2 atoms): 8 s on 16 vCPUs (AMD EPYC).", "PBEsol single point, with a search for lower electronic states, in the DFT code, 5 runs (228 to 229 atoms): 29 to 36 s each on one H100.", "RPBE stresses of the perfect crystal, for its lattice, in the DFT code (2 atoms): 8 s on 16 vCPUs (AMD EPYC).", "RPBE single point, with a search for lower electronic states, in the DFT code, 5 runs (228 to 229 atoms): 31 to 40 s each on one H100.", "r²SCAN relaxations of forms, paths and saddles in the DFT code, 6 runs (129 atoms): 309 to 1,387 s each on 8 vCPUs (AMD EPYC, Intel Xeon).", "r²SCAN single point, with a search for lower electronic states, in the DFT code, 4 runs (129 atoms): 38 to 41 s each on one H200.", "PBEsol single point, with a search for lower electronic states, in the DFT code, 2 runs (129 atoms): 23 to 31 s each on one H200.", "RPBE single point, with a search for lower electronic states, in the DFT code, 2 runs (129 atoms): 28 to 29 s each on one H200.", "r²SCAN single point, with a search for lower electronic states, in the DFT code (128 atoms): 322 s on 16 vCPUs (AMD EPYC).", "PBEsol single point, with a search for lower electronic states, in the DFT code (128 atoms): 115 s on 16 vCPUs (AMD EPYC).", "RPBE single point, with a search for lower electronic states, in the DFT code (128 atoms): 113 s on 16 vCPUs (AMD EPYC).", "r²SCAN relaxation (129 atoms): 159 s on 8 vCPUs (AMD EPYC).", "r²SCAN relaxation (433 atoms): 23 s on one H100."]}